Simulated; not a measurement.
{"material": "C2/c Pd₅B₂(11-1) on P4mm BaTiO₃(100)", "family": "metals on semiconductors and insulators", "design": {"substrate": "BaTiO3", "film": "Pd5B2", "fit": 1}, "method": "One abrupt interface between two stoichiometric slabs in vacuum, at 0 K, with the film strained to the substrate. Indices are on the axes of each space group's standard setting. Each crystal was relaxed beforehand in r²SCAN+rVV10 in VASP. The learned potential PET-MAD ranked its faces and endings, and with D3 chose the arrangement, and but for magnetic metals and some other magnets set the film's thinning and inner displacements and each slab's far face, which DFT holds as they are. r²SCAN+rVV10 in our DFT code (PAW, 480 eV, dipole correction) relaxed up to 6 Å on each side of the interface, and the same atoms of each slab alone, for up to three pairs of endings. The values are those of the pair with the highest work of separation less the cost of its two cuts, which is the potential's less what the bare slabs gain in DFT. Band edges are those of the unstrained bulk crystals in HSE06, plus any spin–orbit shift from r²SCAN in VASP, lined up by the atoms' potentials in each slab's middle, and followed to the interface along any field there.", "check_against_measurements": {"summary": "The barriers were compared with published measurements on 249 pairs, whatever face was measured and with a pair's two barriers related by its measured gap, and were 0.45 eV off for electrons and 0.53 for holes (root mean square), with the largest misses on wide gaps. Their differences between two substrates under one metal beat predicting none, though for electrons only narrowly without the gaps of over 5 eV, but those between two metals on one substrate didn't: they were 0.44 eV off against 0.38, though 70% of those measured at 0.2 eV or more had the right sign. The works were compared with those of 62 pairs, mostly from liquid drops on ceramics or glass and then raised by 28% (the median by which the solid metals' calculated surface energies exceed their liquids' measured surface tensions), and were 0.76 J/m² too high on average, most of all on nitrides, SiC and diamond, and their differences were worse than predicting none (1.04 against 0.54 J/m²). The dipole is unchecked. Where two metals' barriers were calculated to differ by 0.65 eV or more, the measured difference was typically a third of that, so a ranking of metals is the calculation's, and may not hold in real contacts. The 25 electron barriers that were calculated at 0.6 eV or less, with 1.5 eV or more for holes, were 0.5 eV too low on average. About a fifth of the library was added after this comparison: most of its magnets, ordered alloys and semimetals, every crystal of over 24 atoms, and those with Pr, Nd or a noble gas. Eleven electron barriers with those metals, seven of them Cr's, were then 0.77 eV off, or 0.43 without Cr on BN, which was 2.2 eV too low. Three more were stopped unfinished.", "properties": {"electron barrier": {"bar": "missed, with an error in a change of substrate of 0.63 eV, against a bar of 0.40 and 1.31 for predicting no change", "least_change_taken_as_resolved": "0.65 eV"}, "hole barrier": {"bar": "missed, with an error in a change of substrate of 0.80 eV, against a bar of 0.40 and 1.71 for predicting no change", "least_change_taken_as_resolved": "0.8 eV"}}, "failed": {"a barrier's change between two metals on one substrate": "an error of 0.44 eV, against a bar of 0.40 and 0.38 for predicting no change", "work of separation": "an error in a change of 1.04 J/m², against a bar of 0.45 and 0.54 for predicting no change"}}, "known_limit": "Against measurements of liquid metals on crystals with a gap, this method's works of separation did worse than predicting no change. They are those of ideal, clean faces, and can be many times the measured ones, above all on diamond, SiC and nitrides.", "warnings": ["Nothing tests how far the two crystals would react in time, or whether this interface could be grown. Other faces, endings or oxygen contents can give very different values."], "caution": "Some of these results are doubtful; see the notes after them.", "substrate": {"formula": "BaTiO3", "space_group": "P4mm", "lattice_lengths_A": [3.976, 3.976, 4.038], "face": "(100)", "cells_in_the_ending": 1, "outer_planes_before_relaxing": "TiO₂, BaO at 2.0 Å", "on_the_relaxed_bare_face": "each element's outermost atom lies at a depth of 0.0 Å for O, 0.1 Å for Ti and 1.9 Å for Ba", "hse06_gap_eV": 3.28, "r2scan_rvv10_gap_without_spin_orbit_coupling_eV": 2.21, "spin_orbit_coupling_included": true, "bare_ionisation_energy_eV": 7.45, "bare_electron_affinity_eV": 4.17}, "film": {"formula": "Pd5B2", "space_group": "C2/c", "lattice_lengths_A": [12.818, 4.963, 5.477], "face": "(11-1)", "cells_in_the_ending": 1, "outer_planes_before_relaxing": "Pd, Pd₂B at 0.5 Å, PdB at 0.9 Å, Pd₂ at 1.5 Å", "on_the_relaxed_bare_face": "each element's outermost atom lies at a depth of 0.0 Å for Pd and 0.7 Å for B", "note": "The lattice lengths are the unstrained crystal's, and the bare levels the strained film's.", "bare_work_function_eV": 4.78}, "fit": "2 cells of Pd₅B₂(11-1) on 6 of BaTiO₃(100), with [112] along [001], in 96.3 Å² and 262 atoms; the film is strained by +4.9% and −4.3% in the plane and +0.3% along its normal", "values": {"electron_barrier_eV": 0.39, "hole_barrier_eV": 2.9, "work_of_separation_J_per_m2": 1.2, "shortest_distance_across_A": 2.17, "interface_dipole_eV": 0.22}, "standard_errors": {"electron_barrier_eV": 0.2, "hole_barrier_eV": 0.2, "interface_dipole_eV": 0.2}, "definitions": {"electron_barrier_eV": "The substrate's conduction edge less the Fermi level.", "hole_barrier_eV": "The Fermi level less the substrate's valence edge.", "work_of_separation_J_per_m2": "The energy to part the interface into two relaxed slabs, with the film still strained.", "shortest_distance_across_A": "The shortest distance between an atom of the substrate and one of the film.", "interface_dipole_eV": "How far joining raises the film's levels against the substrate's, from where a common vacuum level puts them.", "standard_errors": "Rough allowances for tied endings, a field in a slab, charge in r²SCAN's bands or a semimetal's gap on the k-mesh. They aren't statistical, and leave out the method's own error."}, "search": ["the learned potential PET-MAD, with D3's dispersion, relaxed 32 placings of 2 pairs of endings, and has a work of separation of 1.28 J/m² for this one", "BaTiO₃ ends, before relaxing and in one cell of its face, in TiO₂, BaO at 2.0 Å", "Pd₅B₂ ends, before relaxing and in one cell of its face, in Pd, Pd₂B at 0.5 Å, PdB at 0.9 Å, Pd₂ at 1.5 Å"], "other_endings": ["in the same DFT with BaTiO₃ ending in BaO, TiO₂ at 2.0 Å, which ranks 0.29 J/m² behind: electron barrier 1.82 eV, hole barrier 1.46 eV, dipole +2.41 eV and work of separation 0.91 J/m², with a bare ionisation energy of 3.83 eV for BaTiO₃ and Pd–O nearest across (its joined cell's furthest atom, of B, moved 0.39 Å)"], "bonding": "shortest distance across 2.17 Å (Pd–O, the film's atom first); contacts within 1.17 times their covalent radii and 0.7 Å of both atoms' shortest: Pd–O 5.2 per nm² at 2.17–2.32 Å, Pd–Ti 10.4 per nm² at 2.63–3.48 Å", "structure": {"cell_A": [[0.0, 8.076, 0.0], [-11.928, 0.0, 0.0], [0.0, 0.0, 48.0]], "symbols": "Ba O Ti O O Ba O Ti O O Ba O Ti O O Ba O Ti O O Ba O Ti O O Ba O Ti O O Ba O Ti O O Ba O Ti O O Ba O Ti O O Ba O Ti O O Ba O Ti O O Ba O Ti O O Ba O Ti O O Ba O Ti O O Ba O Ti O O Ba O Ti O O Ba O Ti O O Ba O Ti O O Ba O Ti O O Ba O Ti O O Ba O Ti O O Ba O Ti O O Ba O Ti O O Ba O Ti O O Ba O Ti O O Ba O Ti O O Ba O Ti O O Ba O Ti O O Ba O Ti O O Ba O Ti O O Pd Pd Pd B Pd B Pd Pd B Pd B Pd Pd Pd Pd Pd Pd B Pd B Pd Pd B Pd B Pd Pd Pd Pd Pd Pd B Pd B Pd Pd B Pd B Pd Pd Pd Pd Pd Pd B Pd B Pd Pd B Pd B Pd Pd Pd Pd Pd Pd B Pd B Pd Pd B Pd B Pd Pd Pd Pd Pd Pd B Pd B Pd Pd B Pd B Pd Pd Pd Pd Pd Pd B Pd B Pd Pd B Pd B Pd Pd Pd Pd Pd Pd B Pd B Pd Pd B Pd B Pd Pd Pd", "substrate_atoms": 150, "positions_from_the_learned_potential_A": [[-7.94, 0.02, 7.46], [-5.97, 1.97, 7.41], [-5.95, 2.07, 9.3], [-5.97, 3.97, 9.31], [-7.96, 1.98, 9.32], [-7.95, 0.01, 11.36], [-5.97, 1.97, 11.35], [-5.96, 2.09, 13.32], [-5.96, 3.95, 13.32], [-7.95, 1.97, 13.32], [-7.95, 0.01, 15.31], [-5.96, 1.97, 15.31], [-5.96, 2.09, 17.3], [-5.96, 3.95, 17.3], [-7.95, 1.97, 17.3], [-7.95, 0.01, 19.29], [-5.96, 1.97, 19.29], [-6.03, 2.09, 21.22], [-5.94, 3.94, 21.27], [-7.9, 1.97, 21.27], [-7.96, 8.08, 23.3], [-5.96, 1.96, 23.29], [-6.04, 2.06, 25.15], [-5.95, 3.95, 25.22], [-7.91, 1.94, 25.31], [-7.94, 4.06, 7.46], [-5.97, 6.01, 7.41], [-5.95, 6.11, 9.3], [-5.97, 8.01, 9.31], [-7.96, 6.02, 9.32], [-7.95, 4.05, 11.36], [-5.97, 6.01, 11.35], [-5.96, 6.13, 13.32], [-5.96, 7.99, 13.32], [-7.95, 6.01, 13.32], [-7.95, 4.05, 15.31], [-5.96, 6.01, 15.31], [-5.96, 6.13, 17.3], [-5.96, 7.99, 17.3], [-7.95, 6.01, 17.3], [-7.95, 4.05, 19.29], [-5.96, 6.01, 19.29], [-6.03, 6.13, 21.23], [-5.94, 7.98, 21.27], [-7.91, 6.01, 21.27], [-7.97, 4.06, 23.29], [-5.96, 6.02, 23.24], [-5.81, 6.13, 25.12], [-5.97, 7.97, 25.27], [-8.0, 5.99, 25.21], [-3.97, 0.02, 7.46], [-2.0, 1.97, 7.41], [-1.97, 2.07, 9.3], [-1.99, 3.97, 9.31], [-3.98, 1.98, 9.32], [-3.97, 0.01, 11.36], [-1.99, 1.97, 11.35], [-1.99, 2.09, 13.32], [-1.99, 3.95, 13.32], [-3.98, 1.97, 13.32], [-3.98, 0.01, 15.31], [-1.99, 1.97, 15.31], [-1.99, 2.09, 17.3], [-1.99, 3.95, 17.3], [-3.98, 1.97, 17.3], [-3.98, 0.01, 19.29], [-1.99, 1.97, 19.29], [-2.05, 2.1, 21.24], [-1.97, 3.94, 21.28], [-3.93, 1.97, 21.27], [-3.97, 0.01, 23.25], [-1.99, 1.98, 23.28], [-2.16, 2.05, 25.18], [-1.99, 3.9, 25.28], [-3.97, 1.93, 25.24], [-3.97, 4.06, 7.46], [-2.0, 6.01, 7.41], [-1.97, 6.11, 9.3], [-1.99, 8.01, 9.31], [-3.98, 6.02, 9.32], [-3.97, 4.05, 11.36], [-1.99, 6.01, 11.35], [-1.99, 6.13, 13.32], [-1.99, 7.99, 13.32], [-3.98, 6.01, 13.32], [-3.98, 4.05, 15.31], [-1.99, 6.01, 15.31], [-1.99, 6.13, 17.3], [-1.99, 7.99, 17.3], [-3.98, 6.01, 17.3], [-3.98, 4.05, 19.29], [-1.99, 6.01, 19.29], [-2.03, 6.13, 21.24], [-1.97, 7.98, 21.28], [-3.92, 6.01, 21.28], [-3.97, 4.05, 23.27], [-1.96, 6.01, 23.28], [-1.93, 6.16, 25.17], [-1.97, 8.0, 25.23], [-3.98, 6.02, 25.14], [-11.92, 0.02, 7.46], [-9.95, 1.97, 7.41], [-9.92, 2.07, 9.3], [-9.94, 3.97, 9.31], [-0.01, 1.98, 9.32], [-11.92, 0.01, 11.36], [-9.94, 1.97, 11.35], [-9.94, 2.09, 13.32], [-9.94, 3.95, 13.32], [0.0, 1.97, 13.32], [0.0, 0.01, 15.31], [-9.94, 1.97, 15.31], [-9.94, 2.09, 17.3], [-9.94, 3.95, 17.3], [0.0, 1.97, 17.3], [0.0, 0.01, 19.29], [-9.94, 1.97, 19.29], [-10.01, 2.1, 21.26], [-9.92, 3.94, 21.27], [-11.88, 1.97, 21.29], [-11.91, 0.01, 23.3], [-9.89, 1.97, 23.27], [-9.98, 2.12, 25.19], [-9.95, 3.91, 25.21], [-11.85, 1.91, 25.21], [-11.92, 4.06, 7.46], [-9.95, 6.01, 7.41], [-9.92, 6.11, 9.3], [-9.94, 8.01, 9.31], [-0.01, 6.02, 9.32], [-11.92, 4.05, 11.36], [-9.94, 6.01, 11.35], [-9.94, 6.13, 13.32], [-9.94, 7.99, 13.32], [0.0, 6.01, 13.32], [0.0, 4.05, 15.31], [-9.94, 6.01, 15.31], [-9.94, 6.13, 17.3], [-9.94, 7.99, 17.3], [0.0, 6.01, 17.3], [0.0, 4.05, 19.29], [-9.94, 6.01, 19.29], [-10.01, 6.13, 21.26], [-9.92, 7.98, 21.27], [-11.9, 6.0, 21.27], [-0.01, 4.04, 23.33], [-9.95, 6.0, 23.26], [-9.81, 6.15, 25.19], [-9.92, 7.94, 25.22], [-0.06, 5.99, 25.29], [-8.78, 4.12, 40.59], [-8.25, 1.33, 40.31], [-9.37, 6.83, 40.13], [-6.94, 5.08, 39.88], [-6.58, 7.19, 39.97], [-4.45, 7.16, 39.72], [-4.88, 5.13, 39.63], [-6.55, 3.09, 39.14], [-7.06, 0.93, 38.72], [-10.87, 4.98, 38.69], [-10.49, 7.18, 38.46], [-8.02, 5.34, 38.18], [-9.22, 2.78, 38.07], [-8.68, 0.03, 37.74], [-6.02, 7.06, 37.16], [-5.48, 4.29, 36.89], [-0.79, 5.78, 36.67], [-10.13, 3.94, 36.52], [-9.9, 6.13, 36.31], [-7.63, 6.09, 36.22], [-8.14, 4.04, 35.77], [-3.79, 5.94, 35.55], [-10.32, 7.98, 35.09], [-8.07, 7.87, 35.03], [-1.79, 6.0, 34.78], [-11.18, 4.21, 34.7], [-6.41, 5.71, 34.51], [-11.9, 6.98, 34.17], [-9.19, 5.85, 33.57], [-8.72, 3.08, 33.23], [-9.92, 0.54, 33.04], [-7.38, 6.82, 32.96], [-7.07, 0.92, 32.72], [-10.76, 4.84, 32.65], [-5.38, 6.9, 32.22], [-6.98, 4.76, 32.01], [-7.49, 2.68, 31.56], [-11.2, 6.7, 31.45], [-5.01, 4.87, 31.21], [-8.4, 7.04, 31.07], [-9.68, 4.53, 30.81], [-3.15, 5.82, 30.62], [-6.47, 0.69, 30.03], [-5.99, 6.04, 29.66], [-7.12, 3.51, 29.64], [-10.68, 5.73, 29.26], [-10.23, 7.9, 29.09], [-8.04, 7.81, 29.03], [-8.68, 5.74, 28.49], [-10.37, 3.65, 28.11], [-4.76, 5.69, 28.06], [-8.63, 1.65, 27.72], [-8.34, 3.68, 28.1], [-11.63, 6.05, 27.48], [-6.94, 7.6, 27.34], [-6.34, 4.66, 27.23], [-2.81, 0.08, 40.59], [-2.28, 5.37, 40.31], [-3.41, 2.79, 40.13], [-0.98, 1.04, 39.88], [-0.61, 3.15, 39.97], [-10.42, 3.13, 39.72], [-10.84, 1.09, 39.63], [-0.59, 7.12, 39.14], [-1.09, 4.96, 38.72], [-4.91, 0.94, 38.69], [-4.52, 3.15, 38.46], [-2.06, 1.3, 38.18], [-3.26, 6.82, 38.07], [-2.72, 4.07, 37.74], [-0.05, 3.02, 37.16], [-11.45, 0.26, 36.89], [-6.76, 1.74, 36.67], [-4.17, 7.98, 36.52], [-3.94, 2.09, 36.31], [-1.67, 2.05, 36.22], [-2.18, 0.01, 35.77], [-9.76, 1.9, 35.55], [-4.36, 3.94, 35.09], [-2.1, 3.83, 35.03], [-7.75, 1.97, 34.78], [-5.21, 0.18, 34.7], [-0.45, 1.67, 34.51], [-5.94, 2.95, 34.17], [-3.23, 1.82, 33.57], [-2.75, 7.12, 33.23], [-3.95, 4.58, 33.04], [-1.41, 2.79, 32.96], [-1.1, 4.96, 32.72], [-4.8, 0.8, 32.65], [-11.33, 2.86, 32.23], [-1.01, 0.72, 31.96], [-1.51, 6.75, 31.51], [-5.23, 2.65, 31.46], [-10.96, 0.83, 31.19], [-2.42, 3.03, 31.09], [-3.65, 0.46, 30.87], [-9.12, 1.78, 30.57], [-0.51, 4.76, 29.97], [-0.02, 2.03, 29.67], [-1.09, 7.52, 29.53], [-4.59, 1.62, 29.4], [-4.28, 3.86, 29.14], [-2.11, 3.81, 29.05], [-2.66, 1.71, 28.57], [-4.33, 7.74, 28.12], [-10.81, 1.59, 28.02], [-2.63, 5.7, 27.86], [-2.25, 7.79, 27.91], [-5.8, 2.03, 27.76], [-1.08, 3.56, 27.32], [-0.45, 0.71, 27.0]], "relaxed_positions_A": [[-7.94, 0.02, 7.46], [-5.97, 1.97, 7.41], [-5.95, 2.07, 9.3], [-5.97, 3.97, 9.31], [-7.96, 1.98, 9.32], [-7.95, 0.01, 11.36], [-5.97, 1.97, 11.35], [-5.96, 2.09, 13.32], [-5.96, 3.95, 13.32], [-7.95, 1.97, 13.32], [-7.95, 0.01, 15.31], [-5.96, 1.97, 15.31], [-5.96, 2.09, 17.3], [-5.96, 3.95, 17.3], [-7.95, 1.97, 17.3], [-7.95, 0.01, 19.29], [-5.96, 1.97, 19.29], [-6.02, 2.1, 21.23], [-5.95, 3.94, 21.27], [-7.91, 1.97, 21.27], [-7.97, 8.08, 23.3], [-5.97, 1.97, 23.28], [-6.04, 2.05, 25.15], [-5.97, 3.96, 25.21], [-7.91, 1.93, 25.3], [-7.94, 4.06, 7.46], [-5.97, 6.01, 7.41], [-5.95, 6.11, 9.3], [-5.97, 8.01, 9.31], [-7.96, 6.02, 9.32], [-7.95, 4.05, 11.36], [-5.97, 6.01, 11.35], [-5.96, 6.13, 13.32], [-5.96, 7.99, 13.32], [-7.95, 6.01, 13.32], [-7.95, 4.05, 15.31], [-5.96, 6.01, 15.31], [-5.96, 6.13, 17.3], [-5.96, 7.99, 17.3], [-7.95, 6.01, 17.3], [-7.95, 4.05, 19.29], [-5.96, 6.01, 19.29], [-6.02, 6.14, 21.25], [-5.95, 7.99, 21.26], [-7.92, 6.01, 21.26], [-7.97, 4.06, 23.31], [-5.97, 6.02, 23.23], [-5.82, 6.12, 25.12], [-5.99, 7.98, 25.26], [-7.99, 6.01, 25.2], [-3.97, 0.02, 7.46], [-2.0, 1.97, 7.41], [-1.97, 2.07, 9.3], [-1.99, 3.97, 9.31], [-3.98, 1.98, 9.32], [-3.97, 0.01, 11.36], [-1.99, 1.97, 11.35], [-1.99, 2.09, 13.32], [-1.99, 3.95, 13.32], [-3.98, 1.97, 13.32], [-3.98, 0.01, 15.31], [-1.99, 1.97, 15.31], [-1.99, 2.09, 17.3], [-1.99, 3.95, 17.3], [-3.98, 1.97, 17.3], [-3.98, 0.01, 19.29], [-1.99, 1.97, 19.29], [-2.03, 2.1, 21.26], [-1.98, 3.94, 21.27], [-3.94, 1.97, 21.27], [-3.98, 0.01, 23.27], [-1.99, 1.98, 23.27], [-2.16, 2.06, 25.17], [-1.98, 3.91, 25.28], [-3.97, 1.95, 25.21], [-3.97, 4.06, 7.46], [-2.0, 6.01, 7.41], [-1.97, 6.11, 9.3], [-1.99, 8.01, 9.31], [-3.98, 6.02, 9.32], [-3.97, 4.05, 11.36], [-1.99, 6.01, 11.35], [-1.99, 6.13, 13.32], [-1.99, 7.99, 13.32], [-3.98, 6.01, 13.32], [-3.98, 4.05, 15.31], [-1.99, 6.01, 15.31], [-1.99, 6.13, 17.3], [-1.99, 7.99, 17.3], [-3.98, 6.01, 17.3], [-3.98, 4.05, 19.29], [-1.99, 6.01, 19.29], [-2.02, 6.14, 21.26], [-1.98, 7.98, 21.28], [-3.94, 6.01, 21.27], [-3.98, 4.05, 23.29], [-1.96, 6.0, 23.28], [-1.93, 6.17, 25.2], [-1.96, 8.01, 25.22], [-4.0, 6.03, 25.12], [-11.92, 0.02, 7.46], [-9.95, 1.97, 7.41], [-9.92, 2.07, 9.3], [-9.94, 3.97, 9.31], [-0.01, 1.98, 9.32], [-11.92, 0.01, 11.36], [-9.94, 1.97, 11.35], [-9.94, 2.09, 13.32], [-9.94, 3.95, 13.32], [0.0, 1.97, 13.32], [0.0, 0.01, 15.31], [-9.94, 1.97, 15.31], [-9.94, 2.09, 17.3], [-9.94, 3.95, 17.3], [0.0, 1.97, 17.3], [0.0, 0.01, 19.29], [-9.94, 1.97, 19.29], [-9.99, 2.1, 21.27], [-9.93, 3.94, 21.27], [-11.9, 1.97, 21.28], [-11.91, 0.01, 23.31], [-9.9, 1.97, 23.26], [-9.99, 2.12, 25.19], [-9.95, 3.91, 25.19], [-11.86, 1.91, 25.23], [-11.92, 4.06, 7.46], [-9.95, 6.01, 7.41], [-9.92, 6.11, 9.3], [-9.94, 8.01, 9.31], [-0.01, 6.02, 9.32], [-11.92, 4.05, 11.36], [-9.94, 6.01, 11.35], [-9.94, 6.13, 13.32], [-9.94, 7.99, 13.32], [0.0, 6.01, 13.32], [0.0, 4.05, 15.31], [-9.94, 6.01, 15.31], [-9.94, 6.13, 17.3], [-9.94, 7.99, 17.3], [0.0, 6.01, 17.3], [0.0, 4.05, 19.29], [-9.94, 6.01, 19.29], [-9.99, 6.13, 21.28], [-9.93, 7.98, 21.27], [-11.91, 6.0, 21.27], [-0.02, 4.05, 23.34], [-9.96, 6.0, 23.25], [-9.81, 6.16, 25.21], [-9.92, 7.94, 25.2], [-0.06, 6.0, 25.28], [-8.79, 4.13, 40.62], [-8.27, 1.34, 40.34], [-9.39, 6.83, 40.17], [-6.96, 5.08, 39.92], [-6.59, 7.19, 40.01], [-4.47, 7.17, 39.76], [-4.9, 5.13, 39.67], [-6.57, 3.09, 39.17], [-7.07, 0.93, 38.75], [-10.89, 4.98, 38.73], [-10.5, 7.19, 38.5], [-8.04, 5.34, 38.21], [-9.24, 2.78, 38.11], [-8.7, 0.04, 37.78], [-6.04, 7.06, 37.19], [-5.5, 4.3, 36.93], [-0.81, 5.78, 36.71], [-10.15, 3.95, 36.56], [-9.92, 6.14, 36.34], [-7.65, 6.1, 36.25], [-8.16, 4.05, 35.81], [-3.81, 5.94, 35.58], [-10.34, 7.99, 35.12], [-8.08, 7.87, 35.07], [-1.81, 6.01, 34.81], [-11.2, 4.22, 34.73], [-6.43, 5.71, 34.54], [-11.92, 6.99, 34.21], [-9.21, 5.86, 33.6], [-8.73, 3.09, 33.26], [-9.93, 0.55, 33.08], [-7.39, 6.83, 33.0], [-7.08, 0.93, 32.75], [-10.78, 4.84, 32.69], [-5.4, 6.9, 32.23], [-7.01, 4.76, 32.0], [-7.5, 2.7, 31.6], [-11.2, 6.7, 31.47], [-5.01, 4.87, 31.22], [-8.4, 7.06, 31.1], [-9.66, 4.54, 30.85], [-3.14, 5.82, 30.65], [-6.48, 0.7, 30.03], [-6.01, 6.03, 29.66], [-7.14, 3.48, 29.63], [-10.7, 5.76, 29.31], [-10.19, 7.89, 29.11], [-8.0, 7.72, 29.07], [-8.69, 5.72, 28.48], [-10.39, 3.62, 28.16], [-4.74, 5.68, 28.06], [-8.57, 1.65, 27.7], [-8.36, 3.68, 28.06], [-11.57, 6.02, 27.48], [-6.91, 7.57, 27.35], [-6.32, 4.61, 27.25], [-2.83, 0.09, 40.62], [-2.3, 5.37, 40.34], [-3.43, 2.79, 40.17], [-1.0, 1.05, 39.92], [-0.63, 3.16, 40.01], [-10.43, 3.13, 39.76], [-10.86, 1.09, 39.67], [-0.6, 7.13, 39.17], [-1.11, 4.97, 38.75], [-4.92, 0.94, 38.73], [-4.54, 3.15, 38.5], [-2.08, 1.3, 38.21], [-3.27, 6.82, 38.11], [-2.73, 4.08, 37.78], [-0.07, 3.02, 37.19], [-11.47, 0.26, 36.93], [-6.77, 1.74, 36.71], [-4.19, 7.98, 36.56], [-3.96, 2.1, 36.34], [-1.68, 2.06, 36.25], [-2.2, 0.01, 35.81], [-9.77, 1.91, 35.58], [-4.38, 3.95, 35.12], [-2.12, 3.83, 35.07], [-7.77, 1.97, 34.81], [-5.23, 0.18, 34.73], [-0.47, 1.67, 34.54], [-5.96, 2.95, 34.21], [-3.25, 1.82, 33.6], [-2.77, 7.12, 33.26], [-3.97, 4.58, 33.08], [-1.43, 2.79, 33.0], [-1.12, 4.97, 32.75], [-4.82, 0.8, 32.69], [-11.36, 2.87, 32.22], [-1.02, 0.72, 31.98], [-1.51, 6.77, 31.57], [-5.24, 2.65, 31.49], [-10.96, 0.82, 31.21], [-2.43, 3.03, 31.12], [-3.65, 0.46, 30.92], [-9.14, 1.8, 30.61], [-0.49, 4.71, 29.99], [-0.01, 1.97, 29.66], [-1.07, 7.46, 29.54], [-4.57, 1.66, 29.48], [-4.27, 3.86, 29.18], [-2.1, 3.79, 29.07], [-2.64, 1.7, 28.62], [-4.33, 7.73, 28.2], [-10.74, 1.55, 28.03], [-2.61, 5.71, 27.88], [-2.25, 7.8, 27.94], [-5.73, 1.99, 27.77], [-1.08, 3.56, 27.32], [-0.44, 0.71, 27.04]], "largest_force_eV_per_A": 0.04}, "notes_on_the_results": {"warnings": ["The Fermi level has reached r²SCAN's own conduction band, whose carriers hold it back, so the barriers are less sure. The edges are read just behind the relaxed atoms."]}, "run_times": ["structure search with the learned potential PET-MAD and D3 (262 atoms): 791 s on 16 vCPUs (AMD EPYC).", "r²SCAN+rVV10 potentials and edges of a bulk crystal in our DFT code (5 atoms): 7 s on 16 vCPUs (Intel Xeon).", "HSE06 band edges of a bulk crystal in our DFT code (5 atoms): 14 s on 16 vCPUs (Intel Xeon).", "r²SCAN+rVV10 relaxation of a slab in our DFT code, 5 runs (112 to 262 atoms): 136 to 1,543 s each on 16 vCPUs (AMD EPYC).", "r²SCAN+rVV10 single point of a slab in our DFT code, 2 runs (262 atoms): 512 to 708 s each on 60 vCPUs (AMD EPYC, Intel Xeon).", "r²SCAN+rVV10 single point of a slab in our DFT code, 3 runs (112 to 150 atoms): 228 to 278 s each on 16 vCPUs (AMD EPYC)."]}